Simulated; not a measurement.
{"property": "segregation of a dopant, solute or vacancy to a planar fault", "host": "GaN", "host_structure": "wurtzite", "fault": "inversion domain boundary of the type IDB* on (1 0 -1 0)", "guest": "Bi on a site of N, neutral", "series": ["Guests on sites of N at the inversion domain boundary of the type IDB* on (1 0 -1 0) in wurtzite GaN"], "definition": "A segregation energy is that of the cell with the guest at a site, less that with it at the reference, 7.4 Å from the fault's middle. A negative one means that the fault binds the guest. The two elements change places across the boundary, and one side is shifted by c/2, so that as built no like atoms bond. The record is for this charge alone, which needn't be the stable one.", "method": "r²SCAN, with plane waves and PAW, in a fixed periodic cell of 288 sites, in which the faults lie 17 Å apart and the guest 9.6 Å from its images. The learned potential PET-MAD, which knows no charge, relaxed 24 starts, with the guest or its neighbours pushed off each site. r²SCAN relaxed every atom, from each ideal site, shaken and without symmetry. The plane waves faded out smoothly about a cutoff of 510 eV, with Gaussian smearing of 0.01 eV, and energies are taken to zero width. The k-mesh was 2×2×1, shifted off Γ. The DFT code's search for lower electronic states ran on each final structure, and included magnetic ones. HSE06 and PBEsol repeated the main sites as single points on r²SCAN's structures, at 480 and 480 eV. The structures were scaled by 1.000 for PBEsol, which brings the pure host to that functional's own volume. There is no spin–orbit coupling, and no vibration or temperature. Neighbours are listed out to 2.37 Å, or to 1.22 times the nearest one's distance if that is more.", "known_errors": "No segregation energy has been checked against a measurement. Wider or longer cells moved ten guests' energies by 0.003 eV (3%) on average, and at most by 0.019. A search with about three times the starts, and harder shakes, changed one of 32 cases drawn at random by over 0.01 eV: an interstitial H, by 0.08. None of those guests had a lone pair.", "segregation_energy_on_the_site_nearest_the_fault's_middle_eV": {"r2SCAN": 0.135, "HSE06": 0.187, "PBEsol": 0.107}, "agreement": "The methods agree on the sign. They span 0.08, or 56% of their mean size.", "lowest_site_near_the_fault": {"height_ang": -3.7, "segregation_energy_eV": {"r2SCAN": -0.052, "HSE06": -0.051, "PBEsol": -0.049}}, "sites": [{"height_ang": -0.97, "segregation_energy_eV": {"r2SCAN": 0.135, "HSE06": 0.187, "PBEsol": 0.107}, "r2SCAN": {"without_the_guest": {"neighbours_ang": "2 Ga at 1.925, 1 Ga at 1.948, 1 Ga at 1.982", "bader_charge_e": -1.68}, "neighbours_ang": "2 Ga at 2.395, 1 Ga at 2.408, 1 Ga at 2.512, 1 Ga at 2.886", "move_off_the_site_ang": 0.31, "bader_charge_e": -0.79, "gap_on_a_mesh_that_misses_the_band_edges_eV": 2.22}}, {"height_ang": -1.87, "segregation_energy_eV": {"r2SCAN": 0.074, "HSE06": 0.091, "PBEsol": 0.089}, "r2SCAN": {"without_the_guest": {"neighbours_ang": "2 Ga at 1.928, 1 Ga at 1.945, 1 Ga at 1.953", "bader_charge_e": -1.67}, "neighbours_ang": "2 Ga at 2.394, 1 Ga at 2.417, 1 Ga at 2.438", "move_off_the_site_ang": 0.16, "bader_charge_e": -0.71, "gap_on_a_mesh_that_misses_the_band_edges_eV": 2.35}}, {"height_ang": -3.7, "segregation_energy_eV": {"r2SCAN": -0.052, "HSE06": -0.051, "PBEsol": -0.049}, "r2SCAN": {"without_the_guest": {"neighbours_ang": "2 Ga at 1.944, 1 Ga at 1.950, 1 Ga at 1.955", "bader_charge_e": -1.67}, "neighbours_ang": "2 Ga at 2.409, 1 Ga at 2.423, 1 Ga at 2.428", "move_off_the_site_ang": 0.1, "bader_charge_e": -0.75, "gap_on_a_mesh_that_misses_the_band_edges_eV": 2.22}}, {"height_ang": -4.62, "segregation_energy_eV": {"r2SCAN": -0.001}, "r2SCAN": {"without_the_guest": {"neighbours_ang": "3 Ga at 1.945, 1 Ga at 1.955", "bader_charge_e": -1.67}, "neighbours_ang": "2 Ga at 2.407, 1 Ga at 2.417, 1 Ga at 2.422", "move_off_the_site_ang": 0.11, "bader_charge_e": -0.74, "gap_on_a_mesh_that_misses_the_band_edges_eV": 2.27}}, {"height_ang": -6.46, "segregation_energy_eV": {"r2SCAN": -0.002}, "r2SCAN": {"without_the_guest": {"neighbours_ang": "3 Ga at 1.946, 1 Ga at 1.953", "bader_charge_e": -1.67}, "neighbours_ang": "2 Ga at 2.407, 1 Ga at 2.416, 1 Ga at 2.423", "move_off_the_site_ang": 0.1, "bader_charge_e": -0.74, "gap_on_a_mesh_that_misses_the_band_edges_eV": 2.24}}, {"height_ang": -7.37, "role": "the reference", "stands_at_eV": 0.0, "r2SCAN": {"without_the_guest": {"neighbours_ang": "3 Ga at 1.945, 1 Ga at 1.954", "bader_charge_e": -1.67}, "neighbours_ang": "2 Ga at 2.407, 1 Ga at 2.415, 1 Ga at 2.422", "move_off_the_site_ang": 0.1, "bader_charge_e": -0.74, "gap_on_a_mesh_that_misses_the_band_edges_eV": 2.25}}], "relaxation_volume_at_the_reference_from_the_cell's_pressure_r2SCAN_ang3": 26.7, "clean_fault_r2SCAN": {"energy_mJ_per_m2": 323, "expansion_along_the_normal_ang": 0.044, "volume_for_each_site_ang3": 11.41}, "perfect_crystal_r2SCAN": {"space_group": "P6_3mc (186)", "unstrained_cell_to_which_the_indices_refer": {"a_ang": 3.184, "b_ang": 3.184, "c_ang": 5.184, "alpha": 90.0, "beta": 90.0, "gamma": 120.0}, "bulk_modulus_at_fixed_shape_and_sites_GPa": 197, "unstrained_gap_eV": 2.37}, "structures_r2SCAN": {"about": "The atoms are those nearest the guest, in Å from it, with z along the fault's normal.", "cell_ang": [[9.551, 0.0, 0.0], [0.0, 10.369, 0.0], [0.0, 0.0, 33.174]], "at_a_height_of_-0.97_ang": ["Bi 0.000 0.000 0.000", "Ga -1.953 -0.529 -1.282", "Ga 1.953 -0.529 -1.282", "Ga 0.000 0.561 2.341", "Ga 0.000 2.511 -0.066", "Ga 0.000 -2.880 -0.186", "N 0.000 2.496 1.945", "N -1.683 -2.456 -1.151", "N 1.683 -2.456 -1.151", "N 3.260 0.282 -0.139", "N -3.260 0.282 -0.139", "N -1.659 -0.240 2.889", "N 1.659 -0.240 2.889", "N 0.000 -2.855 1.806", "N -1.658 0.255 -3.013", "N 1.658 0.255 -3.013", "N -1.617 2.949 -1.051", "N 1.617 2.949 -1.051"], "at_the_reference": ["Bi 0.000 0.000 0.000", "Ga 1.904 -0.880 1.181", "Ga -1.905 -0.880 1.181", "Ga 0.000 -0.885 -2.247", "Ga 0.000 2.422 0.037", "Ga 0.000 -3.249 0.034", "N 3.259 -0.083 0.044", "N -3.259 -0.083 0.044", "N 0.000 2.656 -1.902", "N 1.663 2.660 1.013", "N -1.663 2.660 1.013", "N 1.651 -0.091 -2.882", "N -1.651 -0.091 -2.882", "N 1.664 -0.086 2.935", "N -1.664 -0.086 2.935", "N 0.000 -2.799 -1.904", "N 1.658 -2.799 1.016", "N -1.658 -2.798 1.016"]}, "run_times": ["r²SCAN relaxation of the perfect crystal, in the DFT code (4 atoms): 12 s on 8 vCPUs (AMD EPYC).", "a search of a boundary's structures on the learned potential PET-MAD (48 atoms): 48 s on 16 vCPUs (AMD EPYC).", "r²SCAN relaxation of a fault, with single points of it and of the perfect crystal, in the DFT code (48 atoms): 442 s on 16 vCPUs (AMD EPYC).", "a search of a guest's sites and forms on the learned potential PET-MAD (288 atoms): 235 s on 16 vCPUs (Intel Xeon).", "r²SCAN runs of the wide cell without a guest, in the DFT code, 2 runs (288 atoms): 22 to 311 s each on 16 vCPUs (AMD EPYC).", "r²SCAN relaxation and single point of a guest at one site, in the DFT code, 6 runs (288 atoms): 527 to 811 s each on 16 vCPUs (AMD EPYC).", "HSE06 single points on r²SCAN's structures, in the DFT code (288 atoms): 132 s on one H100.", "PBEsol search for the perfect crystal's volume, in the DFT code (4 atoms): 4 s on 8 vCPUs (AMD EPYC).", "PBEsol single points on r²SCAN's structures, in the DFT code, 4 runs (288 atoms): 241 to 445 s each on 16 vCPUs (AMD EPYC)."]}